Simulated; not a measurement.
{"title": "Ordered monolayers of R–SO₃H (R = octadecyl) on bare Mo(110)", "method": "Plane-wave PAW DFT in VASP 6.6.1, at 0 K with no vibrations. rev-vdW-DF2 relaxed the structures, and r²SCAN+rVV10, optB88-vdW and BEEF-vdW are single points on those. The three vdW-DFs use VASP's recommended PAW datasets at 500 eV, and r²SCAN+rVV10 harder ones at 600 eV. The single points have real-space projectors, a dipole correction and on a metal a finer mesh of k-points than the relaxations. Smearing is Gaussian, of 0.15 eV on a metal and otherwise 0.03, and energies are extrapolated to none. At each density, rigid molecules with extended chains were packed from random starts, the learned potential PET-MAD-S with D3 relaxed and varied the best of those, and DFT relaxed the lowest few. The free molecule is the lowest of up to four conformers, with its chain extended.", "known_errors": "This kind of calculation missed our marks against measured monolayers, each of which was compared at its measured density, or else at the one with the lowest energy per molecule. For 33 layers the change of work function was off by 0.5 to 0.6 eV (69 to 87%, by the functional), mostly too negative, which is about as poor as guessing one value. Only 8 of those were measured from a clean face, and there rev-vdW-DF2 was off by 0.4 eV (56%). The tilts of 22 were off by 23° (109%), mostly too large. The thicknesses of 13 were off by 18%, and the densities of 18 by 19%, both mostly too small. The energies are unchecked. A second, harder search of 55 random layers found a packing over 0.1 eV lower for 3 of them, by up to 0.3 eV (16%). It moved their changes of work function, which depend strongly on the packing, by about 0.14 eV (12%) on average, and by up to 1.6 eV. Finer k-points moved 16 layers' energies by at most 0.02 eV (0.3% on average). The layer is a perfect crystal with at most three molecules in its cell, on a flat face. So small a cell can space the heads unevenly, which overstates a layer's crowding. A real layer has disordered chains, domains and pinholes, and may rebuild the face, as thiolates do on Cu, Ag and Au by binding adatoms. The search started from the stated form of the head, with acidic protons free to move, so another form may be lower. No barrier to forming the layer, or to its falling apart, was calculated. The energies leave out the entropy that a gas loses on binding, and any solvent, so they don't by themselves say which density forms. ", "face": {"name": "bare Mo(110)", "made": "The slab was cut from the bulk crystal, with 4 atomic layers. The lowest 2 are held at the bulk's places. It keeps the lattice constants of r²SCAN+rVV10, and was relaxed again in each layer's own cell."}, "molecule": {"formula": "C₁₈H₃₈O₃S", "smiles": "OS(=O)(=O)CCCCCCCCCCCCCCCCCC", "R": "octadecyl"}, "equation": "R–SO₃H → RSO₃* + ½ H₂", "notation": "* marks what is on the face, and a negative energy is downhill from the clean face and the gas. A tilt is from the face's normal, and the thickness runs from the clean face's highest atom to each molecule's highest, both other than H, and is averaged over the cell's molecules. The change of work function is that of the vacuum level over the face, against that under the slab.", "layers": [{"molecules_per_nm²": 4.77, "area_per_molecule_Å²": 21.0, "molecules_in_the_cell": 1, "k_points": "9×10", "energy_of_the_equation_per_molecule_eV": {"rev-vdW-DF2": -3.97, "r²SCAN+rVV10": -4.25, "optB88-vdW": -4.7, "BEEF-vdW": -3.26}, "energy_per_area_in_rev-vdW-DF2_eV_per_nm²": -18.9, "change_of_work_function_eV": {"rev-vdW-DF2": -3.07, "r²SCAN+rVV10": -3.15, "optB88-vdW": -3.04, "BEEF-vdW": -2.89}, "work_function_of_the_clean_slab_eV": {"rev-vdW-DF2": 4.82, "r²SCAN+rVV10": 4.76, "optB88-vdW": 4.85, "BEEF-vdW": 4.79}, "tilt_of_each_tail_degrees": [34], "thickness_Å": 22.1, "gauche_bonds_within_the_cell's_tails": 0, "each_molecule's_bonds_to_the_face_Å": ["O–Mo 2.22, O–Mo 2.24, O–Mo 2.27"], "packings_relaxed_with_the_potential": 73, "DFT's_other_packings_above_it_eV_per_molecule": [0.0, 0.21]}, {"molecules_per_nm²": 4.09, "area_per_molecule_Å²": 24.5, "molecules_in_the_cell": 2, "k_points": "5×8", "energy_of_the_equation_per_molecule_eV": {"rev-vdW-DF2": -3.9, "r²SCAN+rVV10": -4.15, "optB88-vdW": -4.63, "BEEF-vdW": -3.2}, "energy_per_area_in_rev-vdW-DF2_eV_per_nm²": -16.0, "change_of_work_function_eV": {"rev-vdW-DF2": -2.92, "r²SCAN+rVV10": -3.02, "optB88-vdW": -2.89, "BEEF-vdW": -2.74}, "work_function_of_the_clean_slab_eV": {"rev-vdW-DF2": 4.83, "r²SCAN+rVV10": 4.77, "optB88-vdW": 4.85, "BEEF-vdW": 4.8}, "tilt_of_each_tail_degrees": [45, 45], "thickness_Å": 19.5, "gauche_bonds_within_the_cell's_tails": 0, "each_molecule's_bonds_to_the_face_Å": ["O–Mo 2.22, O–Mo 2.29, O–Mo 2.33", "O–Mo 2.23, O–Mo 2.25, O–Mo 2.25"], "packings_relaxed_with_the_potential": 78, "DFT's_other_packings_above_it_eV_per_molecule": [0.03, 0.05]}, {"molecules_per_nm²": 3.58, "area_per_molecule_Å²": 28.0, "molecules_in_the_cell": 1, "k_points": "8×8", "energy_of_the_equation_per_molecule_eV": {"rev-vdW-DF2": -3.91, "r²SCAN+rVV10": -4.14, "optB88-vdW": -4.62, "BEEF-vdW": -3.31}, "energy_per_area_in_rev-vdW-DF2_eV_per_nm²": -14.0, "change_of_work_function_eV": {"rev-vdW-DF2": -2.71, "r²SCAN+rVV10": -2.82, "optB88-vdW": -2.68, "BEEF-vdW": -2.54}, "work_function_of_the_clean_slab_eV": {"rev-vdW-DF2": 4.82, "r²SCAN+rVV10": 4.76, "optB88-vdW": 4.85, "BEEF-vdW": 4.79}, "tilt_of_each_tail_degrees": [52], "thickness_Å": 17.5, "gauche_bonds_within_the_cell's_tails": 0, "each_molecule's_bonds_to_the_face_Å": ["O–Mo 2.21, O–Mo 2.25, O–Mo 2.33"], "packings_relaxed_with_the_potential": 78, "DFT's_other_packings_above_it_eV_per_molecule": [0.06, 0.06]}], "between_the_densities": {"molecules_per_nm²_with_the_lowest_energy_per_molecule": {"rev-vdW-DF2": 4.77, "r²SCAN+rVV10": 4.77, "optB88-vdW": 4.77, "BEEF-vdW": 3.58}, "one_density_is_within_0.05_eV_of_the_lowest_in_every_method": true, "energy_of_each_added_molecule_eV": {"from 3.58 to 4.09 per nm²": {"rev-vdW-DF2": -3.8, "r²SCAN+rVV10": -4.2, "optB88-vdW": -4.7, "BEEF-vdW": -2.5}, "from 4.09 to 4.77 per nm²": {"rev-vdW-DF2": -4.4, "r²SCAN+rVV10": -4.8, "optB88-vdW": -5.1, "BEEF-vdW": -3.6}}, "note": "An added molecule's energy is a small difference between two layers, which magnifies their errors several times."}, "structure_of_one_layer": {"molecules_per_nm²": 4.77, "cell_Å": [[0.908, 5.134, 0.0], [-3.63, 2.567, 0.0], [0.0, 0.0, 54.0]], "atoms_Å": ["Mo -2.72 3.85 1.00 held", "Mo -1.82 5.13 3.22 held", "Mo -1.81 1.28 5.44", "Mo -0.90 2.57 7.62", "Mo 0.00 3.85 1.00 held", "Mo 0.00 0.00 3.22 held", "Mo -2.72 3.85 5.44", "Mo -1.83 5.14 7.60", "Mo -1.82 1.28 1.00 held", "Mo -0.91 2.57 3.22 held", "Mo -0.00 3.85 5.46", "Mo -0.00 -0.01 7.62", "O -0.75 2.82 9.85", "S -0.55 4.24 10.23", "O 0.73 4.88 9.82", "O -1.72 5.07 9.87", "C -0.46 4.21 12.01", "C -0.12 5.58 12.61", "C 0.14 5.47 14.11", "C 0.56 6.79 14.76", "C 0.89 6.65 16.25", "C 1.33 7.96 16.90", "C 1.71 7.81 18.38", "C 2.14 9.11 19.03", "C 2.55 8.95 20.50", "C 2.98 10.26 21.16", "C 3.39 10.10 22.62", "C 3.83 11.40 23.28", "C 4.24 11.24 24.74", "C 4.68 12.54 25.41", "C 5.09 12.37 26.87", "C 5.53 13.67 27.54", "C 5.94 13.49 29.01", "C 6.38 14.80 29.67", "H 0.33 3.47 12.24", "H -1.42 3.81 12.37", "H -0.94 6.29 12.40", "H 0.77 5.98 12.09", "H 0.94 4.72 14.29", "H -0.75 5.08 14.63", "H 1.43 7.20 14.22", "H -0.25 7.54 14.63", "H 0.02 6.24 16.79", "H 1.70 5.90 16.36", "H 2.19 8.39 16.35", "H 0.51 8.71 16.81", "H 2.52 7.06 18.47", "H 0.85 7.38 18.93", "H 1.33 9.86 18.96", "H 2.99 9.54 18.47", "H 3.37 8.21 20.58", "H 1.70 8.52 21.07", "H 3.83 10.69 20.59", "H 2.16 11.00 21.08", "H 4.21 9.36 22.70", "H 2.54 9.67 23.19", "H 4.67 11.84 22.71", "H 3.01 12.15 23.21", "H 5.06 10.50 24.81", "H 3.40 10.80 25.31", "H 5.52 12.98 24.84", "H 3.86 13.28 25.35", "H 5.91 11.63 26.93", "H 4.25 11.92 27.44", "H 4.71 14.41 27.48", "H 6.37 14.11 26.98", "H 5.10 13.05 29.57", "H 6.76 12.75 29.06", "H 5.56 15.53 29.67", "H 7.23 15.25 29.13", "H 6.68 14.64 30.71"]}, "run_times": ["rev-vdW-DF2 relaxation of a molecule in VASP, with the learned potential PET-MAD-S choosing the steps, 3 runs (60 atoms): 833 to 1,070 s each on 32 vCPUs (AMD EPYC).", "single points of a molecule in VASP, in rev-vdW-DF2, optB88-vdW, BEEF-vdW (60 atoms): 626 s on 32 vCPUs (AMD EPYC).", "single points of a molecule in VASP, in r²SCAN+rVV10 (60 atoms): 760 s on 32 vCPUs (AMD EPYC).", "rev-vdW-DF2 relaxation of a molecule in VASP, with the learned potential PET-MAD-S choosing the steps (2 atoms): 160 s on 8 vCPUs (AMD EPYC).", "single points of a molecule in VASP, in rev-vdW-DF2, optB88-vdW, BEEF-vdW (2 atoms): 206 s on 8 vCPUs (AMD EPYC).", "single points of a molecule in VASP, in r²SCAN+rVV10 (2 atoms): 183 s on 8 vCPUs (AMD EPYC).", "search over packings with the learned potential PET-MAD-S and D3, 2 runs (71 to 75 atoms): 369 to 473 s each on 16 vCPUs (AMD EPYC, Intel Xeon).", "rev-vdW-DF2 relaxation in VASP, with the learned potential PET-MAD-S choosing the steps, 9 runs (71 to 146 atoms): 1,434 to 13,135 s each on 32 vCPUs (AMD EPYC, Intel Xeon).", "rev-vdW-DF2 relaxation in VASP, with the learned potential PET-MAD-S choosing the steps, 8 runs (12 to 28 atoms): 935 to 4,206 s each on 16 vCPUs (AMD EPYC, Intel Xeon).", "single points in VASP, in rev-vdW-DF2, optB88-vdW, BEEF-vdW, 5 runs (71 to 146 atoms): 2,379 to 8,578 s each on 32 vCPUs (AMD EPYC, Intel Xeon).", "single points in VASP, in r²SCAN+rVV10, 6 runs (12 to 146 atoms): 2,412 to 12,572 s each on 32 vCPUs (AMD EPYC).", "single points in VASP, in rev-vdW-DF2, with spin, 3 runs (71 to 146 atoms): 671 to 3,838 s each on 32 vCPUs (AMD EPYC, Intel Xeon).", "single points in VASP, in rev-vdW-DF2, optB88-vdW, BEEF-vdW, 5 runs (12 to 28 atoms): 2,062 to 8,421 s each on 16 vCPUs (AMD EPYC).", "search over packings with the learned potential PET-MAD-S and D3 (146 atoms): 1,378 s on 32 vCPUs (AMD EPYC)."]}